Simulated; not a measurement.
{"series": "Adsorption of O2 on monoclinic HfO₂(001)", "what_changes": "how the surface is ended", "about": "These values are gathered from the members' own records, and the series may have further members that aren't given here. A pair of members is compared in the methods that have both. The methods disagree on it if two put it in opposite orders, each by more than any stated margin, and it's otherwise too close to tell if one is within that margin. Signs are counted likewise. A percentage is null where the mean size is within the margin. Agreement between methods doesn't show that they're right.", "quantities": [{"quantity": "adsorption energy, in eV", "methods_and_checks": ["Plane-wave PAW DFT, with one adsorbate in a periodic slab's cell. A learned potential proposed the poses, r²SCAN+rVV10 relaxed the best, and the other functionals took its lowest structure, which they relaxed again on metals and left as it was elsewhere, so another form may be lower in them. Each value is for the lowest structure found in which the adsorbate stays whole, counted from the clean slab and the free adsorbate, and is negative for binding. A member that reacted in every start, or in effect in its lowest structure, is missing. Reactions weren't searched for and no barrier was calculated, so a member with no remark on a lower product may be only metastable too. Members can also differ in their cell, as each one's coverage shows, and unlike surfaces in their slab's thickness and in how fully they're ended."], "members": [{"member": "bare monoclinic HfO₂(001)", "note": "0.9 per nm²; O bonded to the surface's Hf at 2.15 Å; counted from a metastable form of the clean slab; its class is unchecked against measurements", "r²SCAN+rVV10": -0.32, "rev-vdW-DF2": -0.3, "RPBE-D3": 0.24, "HSE06-D3": -0.19, "ωB97M-V": -0.41}, {"member": "fluorinated monoclinic HfO₂(001), with 7.6 bridging F per nm²", "note": "0.9 per nm²; O bonded to the surface's Hf at 2.65 Å; counted from a metastable form of the clean slab; its class is unchecked against measurements", "r²SCAN+rVV10": -0.29, "rev-vdW-DF2": -0.19, "RPBE-D3": -0.07, "HSE06-D3": -0.17, "ωB97M-V": -0.26}, {"member": "aminated monoclinic HfO₂(001), with 3.8 bridging NH₂ and 3.8 bridging OH per nm²", "note": "0.9 per nm²; O partly bonded to the surface's Hf at 2.99 Å; counted from a metastable form of the clean slab; its class is unchecked against measurements", "r²SCAN+rVV10": -0.21, "rev-vdW-DF2": -0.14, "RPBE-D3": -0.1, "HSE06-D3": -0.14, "ωB97M-V": -0.19}, {"member": "hydroxylated monoclinic HfO₂(001), with 7.6 bridging OH per nm²", "note": "0.9 per nm²; O partly bonded to the surface's Hf at 3.01 Å, hydrogen-bonded; its class is unchecked against measurements", "r²SCAN+rVV10": -0.22, "rev-vdW-DF2": -0.13, "RPBE-D3": -0.1, "HSE06-D3": -0.13, "ωB97M-V": -0.19}], "agreement": {"margin": 0.05, "all methods": {"on_each_member's_sign": {"agree": 3, "disagree": 1}, "on_each_pair's_order": {"agree": 0, "disagree": 3, "too_close_to_tell": 3}}, "rev-vdW-DF2 against r²SCAN+rVV10": {"on_each_member's_sign": {"agree": 4, "disagree": 0}, "on_each_pair's_order": {"agree": 3, "disagree": 0, "too_close_to_tell": 3}, "mean_difference": 0.07, "mean_absolute_difference_as_percent_of_the_mean_size": 26.9, "mean_absolute_difference_in_changes_between_members_as_percent_of_their_mean_size": 65.0}, "RPBE-D3 against r²SCAN+rVV10": {"on_each_member's_sign": {"agree": 3, "disagree": 1}, "on_each_pair's_order": {"agree": 0, "disagree": 2, "too_close_to_tell": 4}, "mean_difference": 0.253, "mean_absolute_difference_as_percent_of_the_mean_size": 97.1, "mean_absolute_difference_in_changes_between_members_as_percent_of_their_mean_size": 362.5}, "HSE06-D3 against r²SCAN+rVV10": {"on_each_member's_sign": {"agree": 4, "disagree": 0}, "on_each_pair's_order": {"agree": 1, "disagree": 0, "too_close_to_tell": 5}, "mean_difference": 0.102, "mean_absolute_difference_as_percent_of_the_mean_size": 39.4, "mean_absolute_difference_in_changes_between_members_as_percent_of_their_mean_size": 52.5}, "ωB97M-V against r²SCAN+rVV10": {"on_each_member's_sign": {"agree": 4, "disagree": 0}, "on_each_pair's_order": {"agree": 4, "disagree": 0, "too_close_to_tell": 2}, "mean_difference": -0.0025, "mean_absolute_difference_as_percent_of_the_mean_size": 16.3, "mean_absolute_difference_in_changes_between_members_as_percent_of_their_mean_size": 92.5}}}]}